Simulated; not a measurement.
{"material": "Pbcm TlF(100) on Pnnm FeSe₂(001)", "family": "junctions of semiconductors and insulators", "design": {"substrate": "FeSe2", "film": "TlF", "fit": 1}, "method": "One abrupt interface between two stoichiometric slabs in vacuum, at 0 K, with the film strained to the substrate. Indices are on the axes of each space group's standard setting. Each crystal was relaxed beforehand in r²SCAN+rVV10 in VASP. The learned potential PET-MAD ranked its faces and endings, and with D3 chose the arrangement, and but for magnetic metals and some other magnets set the film's thinning and inner displacements and each slab's far face, which DFT holds as they are. r²SCAN+rVV10 in our DFT code (PAW, 480 eV, dipole correction) relaxed up to 6 Å on each side of the interface, and the same atoms of each slab alone, for up to three pairs of endings. The values are those of the pair with the highest work of separation less the cost of its two cuts, which is the potential's less what the bare slabs gain in DFT. Band edges are those of the unstrained bulk crystals in HSE06, plus any spin–orbit shift, lined up by the atoms' potentials in each slab's middle, and followed to the interface along any field there. The spin–orbit shifts of TlF are HSE06's own, on that build. They're how far the whole zone's edges move, against the mean potential, when the coupling is turned on. The spin–orbit shifts of FeSe₂ are from r²SCAN in VASP.", "check_against_measurements": {"summary": "The valence offsets were compared with published measurements on 103 pairs, whatever face was measured, and the conduction offsets on 40, many of them derived from measured gaps. They were 0.91 and 0.93 eV off (root mean square). Half of the valence offsets were within 0.38 eV, but 19 missed by over 1 eV, and the worst by 3.9 eV. Sorted afterwards, those with a face that is said to be made neutral by a partly filled plane, or with a warning of a field, did no better than predicting no change, and those with a gap of over 6 eV were about 1.2 eV off. The work and the dipole are unchecked. About a fifth of the library was added after this comparison: most of its magnets, ordered alloys and semimetals, every crystal of over 24 atoms, and those with Pr, Nd or a noble gas.", "properties": {"valence offset": {"bar": "missed, with a mean error in a change of 0.92 eV, against a bar of 0.35 and 1.76 for predicting no change", "least_change_taken_as_resolved": "0.95 eV"}, "conduction offset": {"bar": "missed, with a mean error in a change of 0.70 eV, against a bar of 0.35 and 1.42 for predicting no change", "least_change_taken_as_resolved": "0.95 eV"}}}, "warnings": ["Nothing tests how far the two crystals would react in time, or whether this interface could be grown. Other faces, endings or oxygen contents can give very different values."], "caution": "Some of these results are doubtful; see the notes after them.", "substrate": {"formula": "FeSe2", "space_group": "Pnnm", "lattice_lengths_A": [4.77, 5.745, 3.572], "face": "(001)", "cells_in_the_ending": 1, "outer_planes_before_relaxing": "FeSe₂, FeSe₂ at 1.8 Å", "on_the_relaxed_bare_face": "each element's outermost atom lies at a depth of 0.0 Å for Se and 0.3 Å for Fe", "hse06_gap_eV": 1.55, "r2scan_rvv10_gap_without_spin_orbit_coupling_eV": 0.79, "spin_orbit_coupling_included": true, "bare_ionisation_energy_eV": 5.61, "bare_electron_affinity_eV": 4.06}, "film": {"formula": "TlF", "space_group": "Pbcm", "lattice_lengths_A": [6.046, 5.356, 5.044], "face": "(100)", "cells_in_the_ending": 1, "outer_planes_before_relaxing": "Tl₂, F₂ at 0.8 Å, F₂ at 2.4 Å", "on_the_relaxed_bare_face": "each element's outermost atom lies at a depth of 0.0 Å for Tl and 0.8 Å for F", "note": "The lattice lengths are the unstrained crystal's, and the bare levels the strained film's.", "hse06_gap_eV": 3.43, "r2scan_rvv10_gap_without_spin_orbit_coupling_eV": 3.12, "spin_orbit_coupling_included": true, "bare_ionisation_energy_eV": 6.13, "bare_electron_affinity_eV": 2.7}, "fit": "4 cells of TlF(100) on 4 of FeSe₂(001), with [01-2] along [210], in 109.6 Å² and 252 atoms; the film is strained by +4.5% and −2.9% in the plane and +0.0% along its normal", "values": {"valence_offset_eV": -1.3, "conduction_offset_eV": 0.58, "work_of_separation_J_per_m2": 0.38, "shortest_distance_across_A": 2.84, "interface_dipole_eV": -0.78, "alignment": "straddling (type I), with the lower conduction edge in FeSe₂ and the higher valence edge in FeSe₂"}, "standard_errors": {}, "definitions": {"valence_offset_eV": "The film's valence edge less the substrate's.", "conduction_offset_eV": "The film's conduction edge less the substrate's.", "work_of_separation_J_per_m2": "The energy to part the interface into two relaxed slabs, with the film still strained.", "shortest_distance_across_A": "The shortest distance between an atom of the substrate and one of the film.", "interface_dipole_eV": "How far joining raises the film's levels against the substrate's, from where a common vacuum level puts them."}, "search": ["the learned potential PET-MAD, with D3's dispersion, relaxed 32 placings, and has a work of separation of 0.43 J/m² for this one", "FeSe₂ ends, before relaxing and in one cell of its face, in FeSe₂, FeSe₂ at 1.8 Å", "TlF ends, before relaxing and in one cell of its face, in Tl₂, F₂ at 0.8 Å, F₂ at 2.4 Å"], "other_endings": [], "bonding": "shortest distance across 2.84 Å (Tl–Fe, the film's atom first); contacts within 1.17 times their covalent radii and 0.7 Å of both atoms' shortest: Tl–Fe 3.6 per nm² at 2.84–2.96 Å", "structure": {"cell_A": [[9.541, 5.745, 0.0], [-9.541, 5.745, 0.0], [0.0, 0.0, 53.76]], "symbols": "Fe Se Se Fe Se Se Fe Se Se Fe Se Se Fe Se Se Fe Se Se Fe Se Se Fe Se Se Fe Se Se Fe Se Se Fe Se Se Fe Se Se Fe Se Se Fe Se Se Fe Se Se Fe Se Se Fe Se Se Fe Se Se Fe Se Se Fe Se Se Fe Se Se Fe Se Se Fe Se Se Fe Se Se Fe Se Se Fe Se Se Fe Se Se Fe Se Se Fe Se Se Fe Se Se Fe Se Se Fe Se Se Fe Se Se Fe Se Se Fe Se Se Fe Se Se Fe Se Se Fe Se Se Fe Se Se Fe Se Se Fe Se Se Fe Se Se Fe Se Se Fe Se Se Fe Se Se Fe Se Se Fe Se Se Fe Se Se Fe Se Se Fe Se Se Fe Se Se Fe Se Se Tl Tl F F F F Tl Tl Tl Tl F F F F Tl Tl Tl Tl F F F F Tl Tl Tl Tl F F F F Tl Tl Tl Tl F F F F Tl Tl Tl Tl F F F F Tl Tl Tl Tl F F F F Tl Tl Tl Tl F F F F Tl Tl Tl Tl F F F F Tl Tl Tl Tl F F F F Tl Tl Tl Tl F F F F Tl Tl Tl Tl F F F F Tl Tl", "substrate_atoms": 156, "positions_from_the_learned_potential_A": [[-4.77, 5.74, 7.39], [-0.96, 9.43, 7.1], [-3.81, 7.8, 7.1], [-2.38, 8.62, 8.88], [6.16, 4.96, 8.95], [-1.39, 6.52, 8.95], [-4.77, 5.74, 10.7], [-1.02, 9.36, 10.68], [-3.75, 7.87, 10.68], [-2.39, 8.62, 12.47], [6.14, 4.99, 12.47], [-1.37, 6.5, 12.47], [-4.77, 5.74, 14.26], [-1.02, 9.37, 14.26], [-3.75, 7.87, 14.26], [-2.39, 8.62, 16.05], [6.14, 4.99, 16.05], [-1.37, 6.5, 16.05], [-4.77, 5.74, 17.83], [-1.02, 9.37, 17.83], [-3.75, 7.87, 17.83], [-2.39, 8.62, 19.62], [6.14, 4.99, 19.62], [-1.37, 6.5, 19.62], [-4.77, 5.74, 21.4], [-1.02, 9.37, 21.4], [-3.75, 7.87, 21.4], [-2.39, 8.62, 23.19], [6.14, 4.99, 23.19], [-1.37, 6.5, 23.19], [-4.78, 5.74, 24.98], [-1.01, 9.37, 24.97], [-3.76, 7.87, 24.97], [-2.38, 8.62, 26.75], [6.17, 4.98, 26.7], [-1.4, 6.51, 26.71], [-4.77, 5.74, 28.36], [-0.98, 9.41, 28.52], [-3.79, 7.83, 28.52], [0.0, 11.49, 7.39], [3.81, 3.68, 7.1], [0.96, 2.06, 7.1], [2.39, 2.87, 8.88], [1.39, 4.96, 8.95], [-6.16, 6.52, 8.95], [-9.54, 5.74, 10.7], [3.75, 3.62, 10.68], [1.02, 2.13, 10.68], [2.39, 2.87, 12.47], [1.37, 4.99, 12.47], [-6.14, 6.5, 12.47], [0.0, 0.0, 14.26], [3.75, 3.62, 14.26], [1.02, 2.12, 14.26], [2.39, 2.87, 16.05], [1.37, 4.99, 16.05], [-6.14, 6.5, 16.05], [0.0, 0.0, 17.83], [3.75, 3.62, 17.83], [1.02, 2.12, 17.83], [2.39, 2.87, 19.62], [1.37, 4.99, 19.62], [-6.14, 6.5, 19.62], [0.0, 0.0, 21.4], [3.75, 3.62, 21.4], [1.02, 2.12, 21.4], [2.39, 2.87, 23.19], [1.37, 4.99, 23.19], [-6.14, 6.5, 23.19], [-9.53, 5.75, 24.98], [3.75, 3.62, 24.98], [1.02, 2.13, 24.98], [2.38, 2.88, 26.78], [1.37, 4.99, 26.75], [-6.15, 6.51, 26.75], [0.01, 0.01, 28.36], [3.84, 3.65, 28.51], [0.97, 2.11, 28.55], [0.0, 5.74, 7.39], [-5.73, 3.68, 7.1], [0.96, 7.8, 7.1], [2.39, 8.62, 8.88], [-8.15, 4.96, 8.95], [3.38, 6.52, 8.95], [0.0, 5.74, 10.7], [-5.79, 3.62, 10.68], [1.02, 7.87, 10.68], [2.39, 8.62, 12.47], [-8.17, 4.99, 12.47], [3.4, 6.5, 12.47], [0.0, 5.74, 14.26], [-5.79, 3.62, 14.26], [1.02, 7.87, 14.26], [2.39, 8.62, 16.05], [-8.17, 4.99, 16.05], [3.4, 6.5, 16.05], [0.0, 5.74, 17.83], [-5.79, 3.62, 17.83], [1.02, 7.87, 17.83], [2.39, 8.62, 19.62], [-8.17, 4.99, 19.62], [3.4, 6.5, 19.62], [0.0, 5.74, 21.4], [-5.79, 3.62, 21.4], [1.02, 7.87, 21.4], [2.39, 8.62, 23.19], [-8.17, 4.99, 23.19], [3.4, 6.5, 23.19], [-0.0, 5.75, 24.97], [-5.79, 3.62, 24.98], [1.02, 7.87, 24.98], [2.39, 8.62, 26.77], [-8.15, 4.98, 26.74], [3.39, 6.5, 26.75], [-0.04, 5.77, 28.33], [-5.74, 3.64, 28.56], [0.93, 7.85, 28.5], [4.77, 5.74, 7.39], [-0.96, 3.68, 7.1], [5.73, 7.8, 7.1], [-2.38, 2.87, 8.88], [-3.38, 4.96, 8.95], [8.15, 6.52, 8.95], [4.77, 5.74, 10.7], [-1.02, 3.62, 10.68], [5.79, 7.87, 10.68], [-2.39, 2.87, 12.47], [-3.4, 4.99, 12.47], [8.17, 6.5, 12.47], [4.77, 5.74, 14.26], [-1.02, 3.62, 14.26], [5.79, 7.87, 14.26], [-2.39, 2.87, 16.05], [-3.4, 4.99, 16.05], [8.17, 6.5, 16.05], [4.77, 5.74, 17.83], [-1.02, 3.62, 17.83], [5.79, 7.87, 17.83], [-2.39, 2.87, 19.62], [-3.4, 4.99, 19.62], [8.17, 6.5, 19.62], [4.77, 5.74, 21.4], [-1.02, 3.62, 21.4], [5.79, 7.87, 21.4], [-2.39, 2.87, 23.19], [-3.4, 4.99, 23.19], [8.17, 6.5, 23.19], [4.77, 5.74, 24.97], [-1.02, 3.62, 24.98], [5.79, 7.87, 24.98], [-2.38, 2.87, 26.77], [-3.4, 4.98, 26.74], [8.18, 6.51, 26.74], [4.82, 5.72, 28.32], [-0.98, 3.68, 28.53], [5.74, 7.81, 28.52], [-2.87, 4.62, 46.66], [-1.77, 1.07, 46.66], [-4.92, 5.86, 45.9], [-4.49, 2.71, 45.89], [-2.11, 1.28, 44.24], [-2.54, 4.41, 44.25], [5.37, 8.26, 43.48], [-5.26, 6.05, 43.49], [-2.87, 4.61, 40.58], [7.75, 6.82, 40.58], [-4.95, 5.86, 39.82], [-4.48, 2.7, 39.82], [-2.09, 1.26, 38.17], [-2.56, 4.42, 38.17], [5.37, 8.25, 37.41], [-5.26, 6.05, 37.41], [-2.84, 4.91, 34.33], [7.66, 6.61, 34.4], [-4.96, 5.89, 33.39], [-4.42, 2.85, 34.17], [7.25, 7.0, 32.04], [-2.48, 4.51, 31.96], [-4.29, 2.77, 31.63], [-5.41, 6.21, 31.08], [1.9, 1.74, 46.66], [-6.54, 3.95, 46.66], [-0.14, 2.99, 45.9], [-9.26, 5.58, 45.89], [-6.88, 4.15, 44.24], [2.23, 1.54, 44.25], [0.59, 11.13, 43.48], [-0.49, 3.17, 43.49], [1.9, 1.74, 40.58], [2.98, 9.69, 40.58], [-0.18, 2.99, 39.82], [-9.25, 5.57, 39.82], [-6.86, 4.14, 38.17], [2.21, 1.55, 38.17], [0.6, 11.13, 37.41], [-0.49, 3.17, 37.41], [1.86, 1.65, 34.5], [-6.6, 4.07, 34.49], [-0.29, 2.91, 34.16], [0.2, 11.32, 33.42], [-6.96, 4.25, 32.04], [2.18, 1.49, 32.06], [0.61, 11.03, 31.1], [-0.47, 2.96, 31.63], [4.29, 6.05, 46.66], [-4.16, 8.26, 46.66], [2.24, 7.3, 45.9], [2.67, 4.15, 45.89], [-4.5, 8.46, 44.24], [4.61, 5.85, 44.25], [2.98, 3.95, 43.48], [1.9, 7.48, 43.49], [4.28, 6.05, 40.58], [-4.17, 8.26, 40.58], [2.21, 7.3, 39.82], [2.68, 4.14, 39.82], [-4.48, 8.45, 38.17], [4.59, 5.86, 38.17], [2.98, 3.95, 37.41], [1.9, 7.48, 37.41], [4.24, 6.09, 34.62], [-4.19, 8.36, 34.09], [2.24, 7.39, 34.01], [2.6, 4.08, 34.01], [-4.71, 8.54, 31.78], [4.43, 5.89, 32.23], [2.63, 4.06, 31.44], [2.13, 7.44, 31.44], [-0.48, 8.93, 46.66], [0.61, 5.38, 46.66], [7.01, 4.42, 45.9], [-2.1, 7.02, 45.89], [0.27, 5.59, 44.24], [-0.16, 8.72, 44.25], [-1.79, 6.82, 43.48], [6.67, 4.61, 43.49], [-0.49, 8.92, 40.58], [0.6, 5.38, 40.58], [6.98, 4.42, 39.82], [-2.09, 7.01, 39.82], [0.29, 5.57, 38.17], [-0.18, 8.73, 38.17], [-1.79, 6.82, 37.41], [6.67, 4.61, 37.41], [-0.6, 8.83, 34.07], [0.6, 5.37, 34.66], [6.97, 4.37, 33.16], [-2.24, 7.15, 33.04], [0.32, 5.62, 32.29], [-0.09, 8.71, 31.76], [-1.42, 6.57, 30.87], [6.24, 4.89, 30.93]], "relaxed_positions_A": [[-4.77, 5.74, 7.39], [-0.96, 9.43, 7.1], [-3.81, 7.8, 7.1], [-2.38, 8.62, 8.88], [6.16, 4.96, 8.95], [-1.39, 6.52, 8.95], [-4.77, 5.74, 10.7], [-1.02, 9.36, 10.68], [-3.75, 7.87, 10.68], [-2.39, 8.62, 12.47], [6.14, 4.99, 12.47], [-1.37, 6.5, 12.47], [-4.77, 5.74, 14.26], [-1.02, 9.37, 14.26], [-3.75, 7.87, 14.26], [-2.39, 8.62, 16.05], [6.14, 4.99, 16.05], [-1.37, 6.5, 16.05], [-4.77, 5.74, 17.83], [-1.02, 9.37, 17.83], [-3.75, 7.87, 17.83], [-2.39, 8.62, 19.62], [6.14, 4.99, 19.62], [-1.37, 6.5, 19.62], [-4.77, 5.74, 21.4], [-1.02, 9.37, 21.4], [-3.75, 7.87, 21.4], [-2.39, 8.62, 23.19], [6.14, 4.99, 23.19], [-1.37, 6.5, 23.19], [-4.78, 5.75, 24.96], [-1.02, 9.37, 24.97], [-3.75, 7.87, 24.98], [-2.38, 8.62, 26.76], [6.15, 4.97, 26.7], [-1.38, 6.52, 26.71], [-4.75, 5.73, 28.38], [-1.0, 9.39, 28.55], [-3.76, 7.84, 28.56], [0.0, 11.49, 7.39], [3.81, 3.68, 7.1], [0.96, 2.06, 7.1], [2.39, 2.87, 8.88], [1.39, 4.96, 8.95], [-6.16, 6.52, 8.95], [-9.54, 5.74, 10.7], [3.75, 3.62, 10.68], [1.02, 2.13, 10.68], [2.39, 2.87, 12.47], [1.37, 4.99, 12.47], [-6.14, 6.5, 12.47], [0.0, 0.0, 14.26], [3.75, 3.62, 14.26], [1.02, 2.12, 14.26], [2.39, 2.87, 16.05], [1.37, 4.99, 16.05], [-6.14, 6.5, 16.05], [0.0, 0.0, 17.83], [3.75, 3.62, 17.83], [1.02, 2.12, 17.83], [2.39, 2.87, 19.62], [1.37, 4.99, 19.62], [-6.14, 6.5, 19.62], [0.0, 0.0, 21.4], [3.75, 3.62, 21.4], [1.02, 2.12, 21.4], [2.39, 2.87, 23.19], [1.37, 4.99, 23.19], [-6.14, 6.5, 23.19], [-9.53, 5.74, 24.96], [3.75, 3.62, 24.98], [1.03, 2.12, 24.99], [2.39, 2.87, 26.78], [1.37, 4.98, 26.75], [-6.13, 6.5, 26.75], [-0.02, 0.01, 28.38], [3.83, 3.62, 28.53], [0.98, 2.12, 28.59], [0.0, 5.74, 7.39], [-5.73, 3.68, 7.1], [0.96, 7.8, 7.1], [2.39, 8.62, 8.88], [-8.15, 4.96, 8.95], [3.38, 6.52, 8.95], [0.0, 5.74, 10.7], [-5.79, 3.62, 10.68], [1.02, 7.87, 10.68], [2.39, 8.62, 12.47], [-8.17, 4.99, 12.47], [3.4, 6.5, 12.47], [0.0, 5.74, 14.26], [-5.79, 3.62, 14.26], [1.02, 7.87, 14.26], [2.39, 8.62, 16.05], [-8.17, 4.99, 16.05], [3.4, 6.5, 16.05], [0.0, 5.74, 17.83], [-5.79, 3.62, 17.83], [1.02, 7.87, 17.83], [2.39, 8.62, 19.62], [-8.17, 4.99, 19.62], [3.4, 6.5, 19.62], [0.0, 5.74, 21.4], [-5.79, 3.62, 21.4], [1.02, 7.87, 21.4], [2.39, 8.62, 23.19], [-8.17, 4.99, 23.19], [3.4, 6.5, 23.19], [-0.0, 5.75, 24.97], [-5.8, 3.62, 24.99], [1.02, 7.87, 24.98], [2.38, 8.62, 26.78], [-8.18, 4.99, 26.75], [3.4, 6.51, 26.75], [-0.05, 5.78, 28.35], [-5.75, 3.62, 28.6], [0.94, 7.87, 28.53], [4.77, 5.74, 7.39], [-0.96, 3.68, 7.1], [5.73, 7.8, 7.1], [-2.38, 2.87, 8.88], [-3.38, 4.96, 8.95], [8.15, 6.52, 8.95], [4.77, 5.74, 10.7], [-1.02, 3.62, 10.68], [5.79, 7.87, 10.68], [-2.39, 2.87, 12.47], [-3.4, 4.99, 12.47], [8.17, 6.5, 12.47], [4.77, 5.74, 14.26], [-1.02, 3.62, 14.26], [5.79, 7.87, 14.26], [-2.39, 2.87, 16.05], [-3.4, 4.99, 16.05], [8.17, 6.5, 16.05], [4.77, 5.74, 17.83], [-1.02, 3.62, 17.83], [5.79, 7.87, 17.83], [-2.39, 2.87, 19.62], [-3.4, 4.99, 19.62], [8.17, 6.5, 19.62], [4.77, 5.74, 21.4], [-1.02, 3.62, 21.4], [5.79, 7.87, 21.4], [-2.39, 2.87, 23.19], [-3.4, 4.99, 23.19], [8.17, 6.5, 23.19], [4.77, 5.74, 24.96], [-1.02, 3.62, 24.98], [5.79, 7.87, 24.98], [-2.38, 2.87, 26.77], [-3.4, 4.98, 26.72], [8.18, 6.51, 26.72], [4.82, 5.71, 28.34], [-0.99, 3.66, 28.56], [5.76, 7.83, 28.56], [-2.9, 4.63, 46.62], [-1.81, 1.09, 46.61], [-4.95, 5.88, 45.85], [-4.52, 2.73, 45.85], [-2.15, 1.3, 44.2], [-2.58, 4.43, 44.21], [5.33, 8.27, 43.44], [-5.29, 6.06, 43.45], [-2.91, 4.63, 40.53], [7.72, 6.84, 40.53], [-4.99, 5.88, 39.78], [-4.52, 2.72, 39.78], [-2.13, 1.28, 38.12], [-2.6, 4.44, 38.12], [5.33, 8.27, 37.37], [-5.29, 6.06, 37.37], [-2.84, 4.94, 34.3], [7.64, 6.56, 34.34], [-4.95, 5.92, 33.33], [-4.41, 2.85, 34.15], [7.21, 6.99, 31.98], [-2.45, 4.51, 31.93], [-4.3, 2.83, 31.63], [-5.47, 6.27, 31.07], [1.87, 1.76, 46.62], [-6.58, 3.96, 46.61], [-0.18, 3.0, 45.85], [-9.3, 5.6, 45.85], [-6.92, 4.17, 44.2], [2.19, 1.56, 44.21], [0.56, 11.15, 43.44], [-0.52, 3.19, 43.45], [1.86, 1.76, 40.53], [2.95, 9.71, 40.53], [-0.22, 3.01, 39.78], [-9.29, 5.59, 39.78], [-6.9, 4.15, 38.12], [2.17, 1.57, 38.12], [0.56, 11.14, 37.37], [-0.52, 3.19, 37.37], [1.83, 1.66, 34.5], [-6.58, 4.07, 34.51], [-0.32, 2.9, 34.15], [0.18, 11.29, 33.35], [-6.95, 4.23, 32.08], [2.17, 1.51, 32.08], [0.69, 10.96, 31.08], [-0.48, 2.91, 31.63], [4.25, 6.07, 46.62], [-4.19, 8.27, 46.61], [2.2, 7.31, 45.85], [2.63, 4.16, 45.85], [-4.54, 8.48, 44.2], [4.58, 5.87, 44.21], [2.94, 3.96, 43.44], [1.86, 7.5, 43.45], [4.25, 6.07, 40.53], [-4.21, 8.27, 40.53], [2.17, 7.32, 39.78], [2.64, 4.15, 39.78], [-4.51, 8.46, 38.12], [4.56, 5.87, 38.12], [2.95, 3.96, 37.37], [1.86, 7.5, 37.37], [4.23, 6.09, 34.63], [-4.17, 8.38, 34.04], [2.24, 7.39, 33.99], [2.57, 4.08, 33.99], [-4.77, 8.59, 31.75], [4.47, 5.84, 32.25], [2.57, 4.08, 31.45], [2.19, 7.42, 31.45], [-0.52, 8.94, 46.62], [0.58, 5.4, 46.61], [6.97, 4.44, 45.85], [-2.14, 7.04, 45.85], [0.23, 5.61, 44.2], [-0.19, 8.74, 44.21], [-1.83, 6.84, 43.44], [6.63, 4.63, 43.45], [-0.52, 8.94, 40.53], [0.56, 5.4, 40.53], [6.94, 4.44, 39.78], [-2.13, 7.03, 39.78], [0.26, 5.59, 38.12], [-0.22, 8.75, 38.12], [-1.82, 6.84, 37.37], [6.63, 4.63, 37.37], [-0.62, 8.83, 34.03], [0.58, 5.39, 34.65], [6.98, 4.34, 32.99], [-2.24, 7.16, 32.92], [0.28, 5.65, 32.27], [-0.03, 8.65, 31.74], [-1.4, 6.55, 30.82], [6.18, 4.92, 30.85]], "largest_force_eV_per_A": 0.057}, "notes_on_the_results": {"warnings": ["Alone, the slab of FeSe₂ has states deep in its gap, as a face that isn't fully reconstructed does. Its bare levels, the dipole and the work may therefore be far from a real surface's, and so may the line-up where the crystals hardly bond.", "The comparison with measurements had no search of the whole zone, and took every spin–orbit shift from r²SCAN, so it doesn't test how the edges of FeSe₂ and TlF are found here."]}, "run_times": ["structure search with the learned potential PET-MAD and D3 (252 atoms): 313 s on 16 vCPUs (Intel Xeon).", "r²SCAN+rVV10 potentials and edges of a bulk crystal in our DFT code, 2 runs (6 to 8 atoms): 4 to 6 s each on 16 vCPUs (AMD EPYC).", "HSE06 band edges of a bulk crystal in our DFT code, 2 runs (6 to 8 atoms): 8 to 12 s each on 16 vCPUs (AMD EPYC).", "r²SCAN+rVV10 relaxation of a slab in our DFT code, 3 runs (96 to 252 atoms): 53 to 1,312 s each on 16 vCPUs (AMD EPYC, Intel Xeon).", "r²SCAN+rVV10 single point of a slab in our DFT code, 3 runs (96 to 252 atoms): 31 to 502 s each on 16 vCPUs (AMD EPYC, Intel Xeon).", "HSE06 band edges of FeSe₂, at listed points and over the zone, in our DFT code (6 atoms): 11 s on 16 vCPUs (AMD EPYC).", "HSE06 band edges of TlF, at listed points and over the zone, in our DFT code (8 atoms): 10 s on 16 vCPUs (AMD EPYC).", "HSE06 band edges of TlF over the zone, without and with spin–orbit coupling, each started from r²SCAN, in our DFT code (8 atoms): 56 s on 16 vCPUs (Intel Xeon)."]}